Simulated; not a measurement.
{"formula": "InIr3Te5", "space_group": "P2/m", "property": "plasma frequency and Fermi velocity", "method": {"name": "r²SCAN", "program": "The DFT code and BoltzTraP2 26.3.1", "known_error": "In our tests on 28 metals, its plasma frequencies missed the measured ones by 13% in the median and were mostly too high, most of all in the magnets Fe and FeSn, at 1.7 and 2.6 times the measured."}, "notes": ["BoltzTraP2 interpolated the bands from 358 irreducible k-points. The sums over the Fermi surface are at 300 K, without spin–orbit coupling. The plasma frequency is Drude's, unscreened. All electrons are taken to have one mean free path λ, which isn't calculated. Correlations that make electrons heavier are left out."], "values": {"plasma_frequency_eV": 1.99, "rms_fermi_velocity_1e5_m_per_s": 4.1, "resistivity_times_mean_free_path_1e-16_ohm_m2": 52.4, "lowest_plasma_frequency_eV": 1.19, "highest_plasma_frequency_eV": 2.47, "resistivity_times_mean_free_path_along_best_axis_1e-16_ohm_m2": 33.0, "resistivity_times_mean_free_path_along_worst_axis_1e-16_ohm_m2": 135}, "structure": {"cell": {"a": 6.47, "b": 4.041, "c": 16.26, "beta": 91.75}, "sites": [["In", "2m", 0.3512, 0, 0.2564], ["Ir", "1a", 0, 0, 0], ["Ir", "1h", 0.5, 0.5, 0.5], ["Ir", "2m", 0.013, 0, 0.6624], ["Ir", "2n", 0.493, 0.5, 0.8413], ["Te", "2m", 0.364, 0, 0.9283], ["Te", "2m", 0.3847, 0, 0.5952], ["Te", "2n", 0.1318, 0.5, 0.4254], ["Te", "2n", 0.135, 0.5, 0.0966], ["Te", "2n", 0.1447, 0.5, 0.7562]], "relaxed_in": "r²SCAN", "starting_structure": "a guess, made by putting other elements into another crystal's structure, and relaxing or resizing it with learned potentials"}, "ground_state": {"method": "r²SCAN", "program": "dft", "energy_above_hull_meV_per_atom": 0, "magnetic_order": "none"}, "notes_on_the_results": {"notes": ["The plasma frequency is 2.47 eV along b, 2.09 at 26° from the normal to the bc plane and 1.19 at 4° from [10−1], with a root mean square of 1.99. On their own k-mesh, these sums have 0.21 states per eV and atom at the Fermi level.", "The resistivity times λ is 33.0 × 10⁻¹⁶ Ω m² along b, 51.1 at 18° from the normal to the bc plane and 135 at 18° from c, with a harmonic mean of 52.4."]}, "run_times": {"this_property": ["r²SCAN single point with band energies, 5 runs (18 atoms, 100 k-points): from 28 s (bands at 143 k-points) to 2.5 min (bands at 320 k-points) on 16 vCPUs (Intel Xeon), summing to 6.6 min.", "BoltzTraP2, band interpolation and Boltzmann transport, 3 runs (18 atoms): from 4 s (6 bands, 50 irreducible k-points) to 4 s (7 bands, 358 irreducible k-points) on 4 vCPUs (AMD EPYC), summing to 12 s.", "Together these used 1.8 vCPU-hours."]}}